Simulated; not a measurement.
{"series": "Adsorption of the compounds MCl4 on graphite(0001)", "what_changes": "the central atom M", "about": "These values are gathered from the members' own records, and the series may have further members that aren't given here. A pair of members is compared in the methods that have both. The methods disagree on it if two put it in opposite orders, each by more than any stated margin, and it's otherwise too close to tell if one is within that margin. Signs are counted likewise. A percentage is null where the mean size is within the margin. Agreement between methods doesn't show that they're right.", "quantities": [{"quantity": "adsorption energy, in eV", "methods_and_checks": ["Plane-wave PAW DFT, with one adsorbate in a periodic slab's cell. A learned potential proposed the poses, r²SCAN+rVV10 relaxed the best, and the other functionals took its lowest structure, which they relaxed again on metals and left as it was elsewhere, so another form may be lower in them. Each value is for the lowest structure found in which the adsorbate stays whole, counted from the clean slab and the free adsorbate, and is negative for binding. A member that reacted in every start, or in effect in its lowest structure, is missing. Reactions weren't searched for and no barrier was calculated, so a member with no remark on a lower product may be only metastable too. Members can also differ in their cell, as each one's coverage shows, and unlike surfaces in their slab's thickness and in how fully they're ended."], "members": [{"member": "SiCl4", "note": "0.8 per nm²; no bond to the surface; its class is unchecked against measurements", "r²SCAN+rVV10": -0.43, "rev-vdW-DF2": -0.4, "RPBE-D3": -0.39}, {"member": "TiCl4", "note": "0.8 per nm²; no bond to the surface; its class is unchecked against measurements", "r²SCAN+rVV10": -0.46, "rev-vdW-DF2": -0.43, "RPBE-D3": -0.46}, {"member": "ZrCl4", "note": "0.8 per nm²; no bond to the surface; its class is unchecked against measurements", "r²SCAN+rVV10": -0.49, "rev-vdW-DF2": -0.44, "RPBE-D3": -0.45}, {"member": "HfCl4", "note": "0.8 per nm²; no bond to the surface; its class is unchecked against measurements", "r²SCAN+rVV10": -0.48, "rev-vdW-DF2": -0.44, "RPBE-D3": -0.45}], "agreement": {"margin": 0.05, "all methods": {"on_each_member's_sign": {"agree": 4, "disagree": 0}, "on_each_pair's_order": {"agree": 0, "disagree": 0, "too_close_to_tell": 6}}, "rev-vdW-DF2 against r²SCAN+rVV10": {"on_each_member's_sign": {"agree": 4, "disagree": 0}, "on_each_pair's_order": {"agree": 0, "disagree": 0, "too_close_to_tell": 6}, "mean_difference": 0.0375, "mean_absolute_difference_as_percent_of_the_mean_size": 8.1, "mean_absolute_difference_in_changes_between_members_as_percent_of_their_mean_size": null}, "RPBE-D3 against r²SCAN+rVV10": {"on_each_member's_sign": {"agree": 4, "disagree": 0}, "on_each_pair's_order": {"agree": 1, "disagree": 0, "too_close_to_tell": 5}, "mean_difference": 0.0275, "mean_absolute_difference_as_percent_of_the_mean_size": 5.9, "mean_absolute_difference_in_changes_between_members_as_percent_of_their_mean_size": null}}}]}